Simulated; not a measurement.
{"series": "Paramagnetic Zn on a cation's site, where that cation's formal charge and the defect's charge add to +5, with S = 3/2", "what_changes": "the host or the site, and with them perhaps the atom that holds the spin", "about": "These values are gathered from the members' own records, and the series may have further members that aren't given here. A pair of members is compared in the methods that have both. The methods disagree on it if two put it in opposite orders, each by more than any stated margin, and it's otherwise too close to tell if one is within that margin. Signs are counted likewise. A percentage is null where the mean size is within the margin. Agreement between methods doesn't show that they're right.", "quantities": [{"quantity": "the isotropic hyperfine coupling of ⁶⁷Zn, in MHz", "methods_and_checks": ["These are calculated by DFT in VASP, in HSE06, a dielectric-dependent PBE0, r²SCAN and PBEsol, all at HSE06's static structure, with no spin–orbit coupling. Even in the hybrids, a small isotropic part can be off by tens of per cent or more for that reason, as each record's tests on radicals show. Each cell has one k-point. For the same spin density a coupling goes as 1/S. Against measured couplings, HSE06's median error in size was 7% for nuclei other than transition-metal guests' own, which passed our check, and 39% for those, which missed it: d³ and d⁵ ions were too small, and the d⁷ and d⁸ ions of Co, Ni and Cu too large."], "members": [{"member": "Zn_Ge(+1) in rutile GeO₂", "note": "In PBEsol its spin has another shape than in HSE06, and is probably another state's. The a of Zn is rough here, as it leaves out the core's polarisation. VASP's term for that is 13% of it in HSE06, 13% of it in DD-PBE0, 21% of it in r²SCAN and 30% of it in PBEsol.", "HSE06": -28.1}, {"member": "Zn_La(+2) in hexagonal La₂O₃", "note": "another state is close; perhaps not the lowest state", "HSE06": -2.13, "DD-PBE0": -2.02, "r²SCAN": -2.1, "PBEsol": -2.63}, {"member": "Zn_Si(+1) in orthorhombic Si₂N₂O", "note": "another state is close; perhaps not the lowest state", "HSE06": -19.4, "DD-PBE0": -19.5, "r²SCAN": -20.0, "PBEsol": -15.0}, {"member": "Zn_Sn(+1) in rutile SnO₂", "note": "perhaps not the lowest state", "HSE06": -5.21, "DD-PBE0": -5.2, "r²SCAN": -7.37, "PBEsol": -8.02}, {"member": "Zn_Y(+2) in bixbyite Y₂O₃", "note": "on site 1 of Y's 2 kinds (6 O at a mean 2.28 Å in the crystal); another state is close; perhaps not the lowest state", "HSE06": -5.81, "DD-PBE0": -5.85, "r²SCAN": -5.38, "PBEsol": -3.56}]}, {"quantity": "the net spin in the space that is nearer to the guest than to any other atom, in electrons", "methods_and_checks": ["These are calculated by DFT in VASP, in HSE06, a dielectric-dependent PBE0, r²SCAN and PBEsol, all at HSE06's static structure, with no spin–orbit coupling. Even in the hybrids, a small isotropic part can be off by tens of per cent or more for that reason, as each record's tests on radicals show. Each cell has one k-point. For the same spin density a coupling goes as 1/S. Against measured couplings, HSE06's median error in size was 7% for nuclei other than transition-metal guests' own, which passed our check, and 39% for those, which missed it: d³ and d⁵ ions were too small, and the d⁷ and d⁸ ions of Co, Ni and Cu too large."], "members": [{"member": "Zn_Ge(+1) in rutile GeO₂", "HSE06": 0.168, "DD-PBE0": 0.169, "r²SCAN": 0.177, "PBEsol": 0.197}, {"member": "Zn_La(+2) in hexagonal La₂O₃", "note": "another state is close; perhaps not the lowest state", "HSE06": -0.008, "DD-PBE0": -0.008, "r²SCAN": -0.009, "PBEsol": -0.006}, {"member": "Zn_Si(+1) in orthorhombic Si₂N₂O", "note": "another state is close; perhaps not the lowest state", "HSE06": 0.043, "DD-PBE0": 0.035, "r²SCAN": 0.069, "PBEsol": 0.103}, {"member": "Zn_Sn(+1) in rutile SnO₂", "note": "perhaps not the lowest state", "HSE06": -0.004, "DD-PBE0": -0.004, "r²SCAN": 0.015, "PBEsol": 0.055}, {"member": "Zn_Y(+2) in bixbyite Y₂O₃", "note": "on site 1 of Y's 2 kinds (6 O at a mean 2.28 Å in the crystal); another state is close; perhaps not the lowest state", "HSE06": -0.005, "DD-PBE0": -0.005, "r²SCAN": -0.004, "PBEsol": 0.0}], "agreement": {"margin": 0.02, "all methods": {"on_each_member's_sign": {"agree": 2, "disagree": 0, "too_close_to_tell": 3}, "on_each_pair's_order": {"agree": 7, "disagree": 0, "too_close_to_tell": 3}}, "DD-PBE0 against HSE06": {"on_each_member's_sign": {"agree": 2, "disagree": 0, "too_close_to_tell": 3}, "on_each_pair's_order": {"agree": 7, "disagree": 0, "too_close_to_tell": 3}, "mean_difference": -0.0014, "mean_absolute_difference_as_percent_of_the_mean_size": 3.9, "mean_absolute_difference_in_changes_between_members_as_percent_of_their_mean_size": 4.5}, "r²SCAN against HSE06": {"on_each_member's_sign": {"agree": 2, "disagree": 0, "too_close_to_tell": 3}, "on_each_pair's_order": {"agree": 7, "disagree": 0, "too_close_to_tell": 3}, "mean_difference": 0.0108, "mean_absolute_difference_as_percent_of_the_mean_size": 24.6, "mean_absolute_difference_in_changes_between_members_as_percent_of_their_mean_size": 18.0}, "PBEsol against HSE06": {"on_each_member's_sign": {"agree": 2, "disagree": 0, "too_close_to_tell": 3}, "on_each_pair's_order": {"agree": 7, "disagree": 0, "too_close_to_tell": 3}, "mean_difference": 0.031, "mean_absolute_difference_as_percent_of_the_mean_size": 68.0, "mean_absolute_difference_in_changes_between_members_as_percent_of_their_mean_size": 42.5}}}]}